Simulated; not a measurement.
{"series": "In clusters on monolayer 1T-HfS₂", "what_changes": "the number of atoms", "about": "These values are gathered from the members' own records, and the series may have further members that aren't given here. A pair of members is compared in the methods that have both. The methods disagree on it if two put it in opposite orders, each by more than any stated margin, and it's otherwise too close to tell if one is within that margin. Signs are counted likewise. A percentage is null where the mean size is within the margin. Agreement between methods doesn't show that they're right.", "quantities": [{"quantity": "heaped less flat, for the whole cluster (positive if flat is lower), in eV", "methods_and_checks": ["Slab DFT in our DFT code, on the lowest flat and heaped clusters that a search with learned potentials and DFT found. Each semilocal method relaxed those, and any hybrid's or VASP's values are single points. A positive binding is a gain. One that breaks or much stretches a bond of the slab counts as reacted, and is used only where no other was found, or where most clusters react. A cluster is heaped if an atom sits on top of others, or stands over 1.2 Å above one and clearly further from the slab, so an upright one counts. Any other is called flat, and can be tilted, puckered or even three-dimensional. Either may be a saddle. This method missed our own marks against measurements. In r²SCAN+rVV10, dimers' binding on metals had a median error of 47% (0.09 eV; always guessing the measured median gives 34%), too strong in 6 of 14, with the right sign in 10 of 11 changes over 0.1 eV. Lone atoms' binding, nearly all on metals, had a median error of 26% (0.53 eV; always guessing the measured median gives 15%), too strong in 21 of 26, with the right sign in 48 of 62 changes over 0.1 eV. Whether the flat cluster of six is the lower gave the observed wetting in 50 of 59 pairs, and wrongly said 'wets' in 9 and 'does not wet' in 0, while guessing that metals alone are wetted gets 50. No nitride, silica or passivated face was among these. The search can miss a form's lowest cluster, and the slab, its mesh or a sheet's cell can be too small. A search of twice the effort from another seed, on 25 random pairs whose surface mostly stays intact, ended over 0.1 eV lower for 8 of 129 structures and as much higher for 1 (by at most 1.2 eV, or 11% of that one's binding against free atoms). It found 6 forms that the first hadn't, and missed 3. With a denser mesh (and a metal one layer thicker) or a wider sheet, the binding per atom of 12 clusters of four against free atoms moved by at most 0.09 eV (2%). Heaped less flat moved by at most 0.11 eV (10% of its mean size), but for one case whose new search missed the lowest heap, by 2.0 eV."], "members": [{"member": "2 atoms", "note": "Its own record lists doubts.", "r²SCAN+rVV10": 1.3, "PBEsol": 1.29, "HSE06+D3(BJ)": 1.34}, {"member": "3 atoms", "note": "Its own record lists doubts.", "r²SCAN+rVV10": 0.99, "PBEsol": 0.95}, {"member": "4 atoms", "note": "Its own record lists doubts.", "r²SCAN+rVV10": 0.79, "PBEsol": 0.79, "rev-vdW-DF2": 0.98, "HSE06+D3(BJ)": 0.83}, {"member": "5 atoms", "note": "Its own record lists doubts.", "r²SCAN+rVV10": 0.54, "PBEsol": 0.63, "rev-vdW-DF2": 0.79}, {"member": "6 atoms", "note": "Its own record lists doubts.", "r²SCAN+rVV10": 0.39, "PBEsol": 0.34, "rev-vdW-DF2": 0.46, "HSE06+D3(BJ)": 0.49}], "agreement": {"margin": 0.05, "all methods": {"on_each_member's_sign": {"agree": 5, "disagree": 0}, "on_each_pair's_order": {"agree": 10, "disagree": 0}}, "PBEsol against r²SCAN+rVV10": {"on_each_member's_sign": {"agree": 5, "disagree": 0}, "on_each_pair's_order": {"agree": 10, "disagree": 0}, "mean_difference": -0.002, "mean_absolute_difference_as_percent_of_the_mean_size": 4.7, "mean_absolute_difference_in_changes_between_members_as_percent_of_their_mean_size": 14.1}, "HSE06+D3(BJ) against r²SCAN+rVV10": {"on_each_member's_sign": {"agree": 3, "disagree": 0}, "on_each_pair's_order": {"agree": 3, "disagree": 0}, "mean_difference": 0.06, "mean_absolute_difference_as_percent_of_the_mean_size": 7.3, "mean_absolute_difference_in_changes_between_members_as_percent_of_their_mean_size": 6.6}, "rev-vdW-DF2 against r²SCAN+rVV10": {"on_each_member's_sign": {"agree": 3, "disagree": 0}, "on_each_pair's_order": {"agree": 3, "disagree": 0}, "mean_difference": 0.17, "mean_absolute_difference_as_percent_of_the_mean_size": 29.7, "mean_absolute_difference_in_changes_between_members_as_percent_of_their_mean_size": 45.0}}}, {"quantity": "binding of the last atom, against a lone adatom, in eV", "methods_and_checks": ["Slab DFT in our DFT code, on the lowest flat and heaped clusters that a search with learned potentials and DFT found. Each semilocal method relaxed those, and any hybrid's or VASP's values are single points. A positive binding is a gain. One that breaks or much stretches a bond of the slab counts as reacted, and is used only where no other was found, or where most clusters react. A cluster is heaped if an atom sits on top of others, or stands over 1.2 Å above one and clearly further from the slab, so an upright one counts. Any other is called flat, and can be tilted, puckered or even three-dimensional. Either may be a saddle. This method missed our own marks against measurements. In r²SCAN+rVV10, dimers' binding on metals had a median error of 47% (0.09 eV; always guessing the measured median gives 34%), too strong in 6 of 14, with the right sign in 10 of 11 changes over 0.1 eV. Lone atoms' binding, nearly all on metals, had a median error of 26% (0.53 eV; always guessing the measured median gives 15%), too strong in 21 of 26, with the right sign in 48 of 62 changes over 0.1 eV. Whether the flat cluster of six is the lower gave the observed wetting in 50 of 59 pairs, and wrongly said 'wets' in 9 and 'does not wet' in 0, while guessing that metals alone are wetted gets 50. No nitride, silica or passivated face was among these. The search can miss a form's lowest cluster, and the slab, its mesh or a sheet's cell can be too small. A search of twice the effort from another seed, on 25 random pairs whose surface mostly stays intact, ended over 0.1 eV lower for 8 of 129 structures and as much higher for 1 (by at most 1.2 eV, or 11% of that one's binding against free atoms). It found 6 forms that the first hadn't, and missed 3. With a denser mesh (and a metal one layer thicker) or a wider sheet, the binding per atom of 12 clusters of four against free atoms moved by at most 0.09 eV (2%). Heaped less flat moved by at most 0.11 eV (10% of its mean size), but for one case whose new search missed the lowest heap, by 2.0 eV."], "members": [{"member": "2 atoms", "note": "Its own record lists doubts.", "r²SCAN+rVV10": -0.18, "PBEsol": -0.18, "HSE06+D3(BJ)": -0.2}, {"member": "3 atoms", "note": "Its own record lists doubts.", "r²SCAN+rVV10": -0.2, "PBEsol": -0.19}, {"member": "4 atoms", "note": "Its own record lists doubts.", "r²SCAN+rVV10": -0.27, "PBEsol": -0.26, "rev-vdW-DF2": -0.32}, {"member": "5 atoms", "note": "Its own record lists doubts.", "r²SCAN+rVV10": -0.35, "PBEsol": -0.37, "rev-vdW-DF2": -0.4}, {"member": "6 atoms", "note": "Its own record lists doubts.", "r²SCAN+rVV10": -0.25, "PBEsol": -0.57, "rev-vdW-DF2": -0.61}], "agreement": {"margin": 0.05, "all methods": {"on_each_member's_sign": {"agree": 5, "disagree": 0}, "on_each_pair's_order": {"agree": 6, "disagree": 1, "too_close_to_tell": 3}}, "PBEsol against r²SCAN+rVV10": {"on_each_member's_sign": {"agree": 5, "disagree": 0}, "on_each_pair's_order": {"agree": 6, "disagree": 1, "too_close_to_tell": 3}, "mean_difference": -0.064, "mean_absolute_difference_as_percent_of_the_mean_size": 28.8, "mean_absolute_difference_in_changes_between_members_as_percent_of_their_mean_size": 168.3}, "rev-vdW-DF2 against r²SCAN+rVV10": {"on_each_member's_sign": {"agree": 3, "disagree": 0}, "on_each_pair's_order": {"agree": 1, "disagree": 1, "too_close_to_tell": 1}, "mean_difference": -0.153, "mean_absolute_difference_as_percent_of_the_mean_size": 52.9, "mean_absolute_difference_in_changes_between_members_as_percent_of_their_mean_size": 310.0}}}]}